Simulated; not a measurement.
{"property": "cleavage with guests", "host": "Si", "host_structure": "diamond-cubic", "plane": "(1 0 0)", "guest": "In on Si sites", "coverage": "1.69 per nm², which is 1 in 4 of the plane's own cells", "series": ["The cleavage of diamond-cubic Si on (1 0 0), with guests on Si sites, 1 in 4 cells", "The cleavage of diamond-cubic Si on (1 0 0), with In on Si sites"], "definition": "The guests lie in an ordered sheet at the cut. The work of separation is the energy to part the crystal at a cut, per unit area, and so is the sum of the two new faces' energies. The rigid one moves the two sides apart with no atom relaxed, and the traction is its slope with the opening. The relaxed work's change for each guest is the guest's energy on the new face less that in the crystal, which is the segregation energy in Rice and Wang's theory of embrittlement. A negative one weakens the crystal. The number of guests is fixed, as in a fast fracture, and every cell is neutral. The relaxed work takes them from their lowest form in the crystal to their lowest on a face, and the rigid one parts the crystal as it has relaxed around them. The rigid values are those of one cut. The cut one layer further along, or one that leaves the guests on the other half, can be weaker. Other defects of the same atoms in the crystal, such as an interstitial guest beside a vacancy, weren't searched, and may be lower. The z axis is the plane's normal, so a slab's upper face is (1 0 0).", "method": "r²SCAN in VASP 6.6.1 (a patched build), on 56 sites that are 19.0 Å thick, in a cell of 7.69 × 7.69 Å, with about 12.5 Å of vacuum once they're apart. The learned potential PET-MAD ranked the plane's cuts, of which r²SCAN's lowest was taken, and searched the clean faces for a reconstruction in this cell. It then relaxed the guest from the faces' outermost Si sites, and from each sort of Si site in the crystal, in 87 relaxations. r²SCAN relaxed the lowest forms, and every value and structure here is DFT's. In the crystal the plane's lattice and the cell's lean were held, and its height relaxed on the coarser mesh, so the traction at no opening isn't quite zero. Moments were tried with the guest in the crystal and on a face. Proposed forms in which a layer peels off, or a whole dense plane of a clean face slides onto other sites, were left out, since in a metastable crystal they begin another phase. The slab's middle, with 16 of its atoms, was held as in the crystal. The rest was relaxed on 8 k-points, and the energy is on 18 k-points, with Gaussian smearing of 0.1 eV and, where its faces differ, a dipole correction. A relaxation had that only if the slab has a gap and its two vacuum levels differ by over 1 eV. The closed cell has the same points in the plane, and its cut was opened by lengthening its third vector, with fewer points along that as it opens. All values are from plane waves to 600 eV and the PAW datasets Si and In_d_GW. Stresses were corrected for the basis's Pulay stress. Moments, parallel on each face, were tried on the atoms that lose bonds, in the rigid cut and in any low slab with a gap under 0.6 eV. A magnetic state is given if it's over 4 meV lower, so where moments are just setting in, a traction can be too high by a few per cent of the peak. PBEsol and r²SCAN+rVV10 repeated the key energies, and the traction at r²SCAN's peak, as single points on its structures, strained to their own lattices, but for r²SCAN+rVV10, which is on r²SCAN's. HSE06 repeated the relaxed work on the unstrained structures and 4 k-points, with r²SCAN's change to the finer mesh added. The other functionals had the starting moments of r²SCAN's magnetic states, and tried no others. Bader's charges are from critic2. Its grid moves them by up to 0.04 e among the perfect crystal's like atoms, whose mean is given. In Si's buckled faces they make the raised atoms positive, though those are usually held to take the electrons, so they aren't a measure of how the dangling bonds are filled. Neighbours are listed out to 2.87 Å, or to 1.22 times the nearest one's distance if that is more, and gaps are those on the k-mesh. There is no spin–orbit coupling, zero-point motion or temperature.", "known_errors": "Values of this sort haven't been checked against measurements. In a few tests, a finer k-mesh, a thicker slab or single points in a second code, our DFT code, moved a guest's change in the relaxed work by about 0.01 eV, or under 1% of its cell's work. A harder search of 9 random cases moved none by over 0.01 eV. Those forms are included, but a face, or a guest on a site, may have a lower one too. The changes in the rigid work and the traction depend far more on the guest's form, and on how it lies to the cut: with N in AlN, two equally low forms give the first as 0.0 and −1.0 eV. ", "doubts": ["Some of these results are doubtful; see the notes after them."], "change_in_the_relaxed_work_eV_per_guest": {"r2SCAN": -1.53, "PBEsol": -1.26, "r2SCAN+rVV10": -1.53, "HSE06": -1.72}, "agreement_on_that_change": "The methods agree on the sign. They span 0.46 eV, or 30% of their mean size.", "change_in_the_relaxed_work_percent": {"r2SCAN": -14.2, "PBEsol": -12.8, "r2SCAN+rVV10": -12.9, "HSE06": -16.2}, "change_in_the_rigid_work_eV_per_guest": {"r2SCAN": -2.27, "PBEsol": -1.89, "r2SCAN+rVV10": -2.24}, "change_in_the_peak_traction_percent": {"r2SCAN": -15.6, "PBEsol": -11.3, "r2SCAN+rVV10": -14.9}, "agreement_on_the_traction's_change": "The methods agree on the sign. They span 4.3 percentage points, or 31% of their mean size.", "relaxed_work_of_separation_J_per_m2": {"with_guests": {"r2SCAN": 2.51, "PBEsol": 2.33, "r2SCAN+rVV10": 2.79, "HSE06": 2.4}, "clean": {"r2SCAN": 2.93, "PBEsol": 2.68, "r2SCAN+rVV10": 3.2, "HSE06": 2.87}}, "peak_traction_GPa": {"with_guests": {"r2SCAN": 28.5, "PBEsol": 26.7, "r2SCAN+rVV10": 28.8}, "clean": {"r2SCAN": 33.8, "PBEsol": 30.1, "r2SCAN+rVV10": 33.9}}, "cut": {"bonds_broken_in_the_cell": "8 Si–Si of 2.36 Å", "outermost_atoms": "4 Si on both faces", "gap_between_its_atomic_planes_ang": 1.36}, "perfect_crystal_r2SCAN": {"space_group": "Fd-3m (227)", "conventional_cell_to_which_the_indices_refer": {"a_ang": 5.44}, "gap_eV": 0.8, "atoms": [{"element": "Si", "neighbours_ang": "4 Si at 2.356", "bader_charge_e": 0.0}]}, "guest_in_the_crystal_r2SCAN": {"distance_from_the_cut's_middle_ang": 0.72, "neighbours_ang": "4 Si at 2.543", "bader_charge_e": 0.26, "expansion_along_the_normal_ang": 0.17, "gap_eV": 0.0, "starts_on_the_coarser_mesh": [{"start": "one of the search's", "ended": "as the one given"}, {"start": "a shake of the best", "energy_eV": 0.0}], "structure": {"cell_ang": [[7.693, 0.0, 0.0], [0.0, 7.693, 0.0], [-1.923, -1.923, 19.212]], "atoms_ang": ["Si -0.123 1.923 0.824", "Si 3.879 3.873 2.105", "Si 1.925 3.851 3.440", "Si 5.768 5.768 4.902", "Si 3.827 5.768 6.219", "Si 7.702 7.701 7.545", "Si 5.779 7.696 8.903", "Si 9.609 9.608 10.294", "Si 7.690 9.614 11.662", "Si 11.542 11.542 12.937", "Si 9.661 11.541 14.328", "Si 13.437 13.431 15.734", "Si 11.540 13.458 17.150", "Si -0.006 5.770 0.690", "Si 3.879 7.667 2.108", "Si 1.924 7.689 3.443", "Si 5.768 9.618 4.817", "Si 3.843 9.618 6.186", "Si 7.702 11.532 7.562", "Si 5.773 11.537 8.920", "Si 9.609 13.472 10.279", "Si 7.692 13.467 11.654", "Si 11.542 15.385 13.020", "Si 9.621 15.386 14.396", "Si 13.437 17.343 15.732", "Si 11.540 17.316 17.150", "Si 15.386 19.234 18.527", "Si 3.969 1.923 0.823", "Si 7.661 3.873 2.108", "Si 5.769 3.891 3.508", "Si 9.619 5.768 4.819", "Si 7.713 5.766 6.211", "Si 11.531 7.701 7.561", "Si 9.608 7.702 8.920", "Si 13.471 9.608 10.278", "Si 11.544 9.597 11.628", "Si 15.385 11.542 13.022", "Si 13.419 11.541 14.331", "Si 17.336 13.431 15.732", "Si 15.387 13.341 17.017", "Si 19.233 15.387 18.524", "Si 3.852 5.770 0.689", "Si 7.660 7.667 2.109", "Si 5.769 7.649 3.511", "Si 9.618 9.618 4.806", "Si 7.696 9.620 6.178", "Si 11.531 11.532 7.568", "Si 9.614 11.531 8.936", "Si 13.471 13.472 10.272", "Si 11.542 13.483 11.620", "Si 15.385 15.385 13.034", "Si 13.459 15.385 14.400", "Si 17.336 17.343 15.730", "Si 15.387 17.433 17.016", "Si 19.233 19.233 18.526", "In 15.386 15.387 18.526"]}}, "guest_on_a_face_r2SCAN": {"face": "upper", "height_over_the_host's_outermost_atom_ang": -0.37, "neighbours_ang": "3 Si at 2.597", "bader_charge_e": 0.43, "moment_muB": 0.01, "slab_gap_eV": 0.18, "ionisation_energy_of_the_highest_filled_level_which_may_be_a_surface_state_eV": {"upper_face": 4.74, "lower_face": 5.16}, "moment_muB_per_cell": 0.99, "starts_on_the_coarser_mesh": [{"start": "one of the search's", "energy_eV": 0.07, "face": "upper", "height_over_the_host's_outermost_atom_ang": -0.37, "neighbours_ang": "2 Si at 2.587, 1 Si at 2.607"}, {"start": "one of the search's", "energy_eV": 0.7, "face": "upper", "height_over_the_host's_outermost_atom_ang": 1.29, "neighbours_ang": "3 Si at 2.850"}, {"start": "a trial of moments", "ended": "as the one given"}, {"start": "a trial of moments", "energy_eV": 0.6, "face": "upper", "height_over_the_host's_outermost_atom_ang": 1.22, "neighbours_ang": "1 Si at 2.772, 1 Si at 2.791, 1 Si at 2.817", "moment_muB": 0.02}, {"start": "a shake of the best", "energy_eV": 0.0}], "structure": {"cell_ang": [[7.693, 0.0, 0.0], [0.0, 7.693, 0.0], [0.0, 0.0, 30.2]], "atoms_ang": ["Si -0.990 1.923 6.840", "Si 3.954 3.742 7.573", "Si 1.923 3.846 8.823", "Si 5.801 5.770 10.433", "Si 3.831 5.770 11.690", "Si 7.693 7.693 13.050", "Si 5.770 7.693 14.410", "Si 9.617 9.617 15.770", "Si 7.693 9.617 17.130", "Si 11.514 11.540 18.486", "Si 9.610 11.540 19.895", "Si 13.437 13.470 21.151", "Si 11.577 13.602 22.632", "Si -0.633 5.769 6.126", "Si 3.954 7.798 7.574", "Si 1.923 7.693 8.823", "Si 5.739 9.617 10.434", "Si 3.783 9.617 11.693", "Si 7.693 11.540 13.050", "Si 5.770 11.540 14.410", "Si 9.617 13.463 15.770", "Si 7.693 13.463 17.130", "Si 11.529 15.387 18.492", "Si 9.622 15.387 19.899", "Si 13.436 17.303 21.151", "Si 11.577 17.172 22.632", "Si 14.488 19.233 23.197", "Si 4.480 1.923 6.126", "Si 7.586 3.951 7.574", "Si 5.770 3.847 9.107", "Si 9.645 5.770 10.232", "Si 7.757 5.770 11.693", "Si 11.540 7.693 13.050", "Si 9.617 7.693 14.410", "Si 13.463 9.617 15.770", "Si 11.540 9.617 17.130", "Si 15.387 11.540 18.500", "Si 13.439 11.540 19.814", "Si 17.335 13.459 21.280", "Si 15.373 13.518 22.586", "Si 19.224 15.386 24.230", "Si 4.837 5.770 6.840", "Si 7.586 7.588 7.574", "Si 5.770 7.694 9.107", "Si 9.588 9.617 10.232", "Si 7.709 9.617 11.690", "Si 11.540 11.540 13.050", "Si 9.617 11.540 14.410", "Si 13.463 13.463 15.770", "Si 11.540 13.463 17.130", "Si 15.420 15.387 18.480", "Si 13.486 15.387 19.786", "Si 17.334 17.314 21.280", "Si 15.373 17.255 22.586", "Si 19.892 19.233 23.571", "In 14.100 15.386 23.864"]}}, "clean_slab_r2SCAN": {"slab_gap_eV": 0.26, "ionisation_energy_of_the_highest_filled_level_which_may_be_a_surface_state_eV": 5.23, "largest_move_from_the_crystal's_sites_ang": 1.15, "gain_over_the_plane's_own_cell_by_reconstructing_J_per_m2": 1.78}, "rigid_opening_with_guests_r2SCAN": {"columns": ["opening_ang", "energy_J_per_m2", "traction_GPa", "gap_eV", "largest_moment_muB"], "rows": ["0 | 0.0 | 0.25 | 0.0 | –", "0.25 | 0.237 | 17.5 | 0.0 | –", "0.45 | 0.677 | 25.8 | 0.0 | –", "0.65 | 1.227 | 28.5 | 0.0 | –", "0.9 | 1.939 | 25.9 | 0.0 | –", "1.4 | 3.015 | 16.8 | 0.0 | –", "2.2 | 3.851 | 6.1 | 0.0 | –", "apart | 4.261 | – | 0.0 | 0.19"]}, "rigid_opening_clean_r2SCAN": {"columns": ["opening_ang", "energy_J_per_m2", "traction_GPa", "gap_eV"], "rows": ["0 | 0.0 | 0.0 | 0.78", "0.25 | 0.279 | 21.0 | 0.52", "0.45 | 0.817 | 31.7 | 0.14", "0.59 | 1.286 | 33.8 | 0.0", "0.65 | 1.487 | 33.5 | 0.0", "0.9 | 2.298 | 28.2 | 0.0", "1.4 | 3.482 | 18.0 | 0.0", "2.2 | 4.394 | 6.51 | 0.0", "apart | 4.877 | – | 0.0"]}, "notes_on_the_results": {"doubts": ["From either of two starts, a single point for PBEsol's value kept under half the moments of the state that it repeats, so it may be another magnetic state's."]}, "run_times": ["r²SCAN relaxation of the crystal, in VASP (2 atoms): 70 s on 16 vCPUs (AMD EPYC).", "a search of cuts and their faces on the learned potential PET-MAD (14 atoms): 93 s on 16 vCPUs (AMD EPYC).", "r²SCAN relaxation of a slab, in VASP (14 atoms): 105 s on 16 vCPUs (AMD EPYC).", "r²SCAN trial of moments, in VASP (14 atoms): 1,219 s on 16 vCPUs (AMD EPYC).", "r²SCAN relaxation of a slab, from a shake, in VASP (14 atoms): 1,019 s on 16 vCPUs (AMD EPYC).", "a search of faces in a wider cell on the learned potential PET-MAD (56 atoms): 980 s on 16 vCPUs (AMD EPYC).", "r²SCAN relaxation of a slab, in VASP, 6 runs (56 atoms): 615 to 5,510 s each on 32 vCPUs (AMD EPYC).", "r²SCAN trial of moments, in VASP, 2 runs (56 atoms): 1,020 to 1,491 s each on 32 vCPUs (Intel Xeon).", "r²SCAN relaxation of a slab, from a shake, in VASP, 2 runs (56 atoms): 743 to 3,451 s each on 32 vCPUs (AMD EPYC).", "a search of a guest's sites on the learned potential PET-MAD (56 atoms): 375 s on 16 vCPUs (AMD EPYC).", "r²SCAN single point of the closed cell, in VASP, 5 runs (56 atoms): 141 to 695 s each on 32 vCPUs (AMD EPYC, Intel Xeon).", "r²SCAN single point of a slab, in VASP, 6 runs (56 atoms): 404 to 7,747 s each on 32 vCPUs (AMD EPYC, Intel Xeon).", "r²SCAN single point of a partly opened cut, in VASP, 13 runs (56 atoms): 449 to 3,659 s each on 32 vCPUs (AMD EPYC, Intel Xeon).", "PBEsol relaxation of the crystal, in VASP (2 atoms): 32 s on 16 vCPUs (AMD EPYC).", "PBEsol single point of the closed cell, in VASP, 2 runs (56 atoms): 166 to 325 s each on 32 vCPUs (Intel Xeon).", "PBEsol single point of a slab, in VASP, 6 runs (56 atoms): 249 to 1,941 s each on 32 vCPUs (AMD EPYC, Intel Xeon).", "PBEsol single point of a partly opened cut, in VASP, 2 runs (56 atoms): 215 to 1,042 s each on 32 vCPUs (AMD EPYC, Intel Xeon).", "r²SCAN+rVV10 single point of the closed cell, in VASP, 2 runs (56 atoms): 300 to 784 s each on 32 vCPUs (AMD EPYC, Intel Xeon).", "r²SCAN+rVV10 single point of a slab, in VASP, 4 runs (56 atoms): 581 to 3,780 s each on 32 vCPUs (AMD EPYC).", "r²SCAN+rVV10 single point of a partly opened cut, in VASP, 2 runs (56 atoms): 1,405 to 1,663 s each on 32 vCPUs (AMD EPYC, Intel Xeon).", "HSE06 single point of the closed cell, in VASP, 2 runs (56 atoms): 695 to 2,157 s each on 32 vCPUs (AMD EPYC, Intel Xeon).", "HSE06 single point of a slab, in VASP, 2 runs (56 atoms): 1,067 to 8,747 s each on 32 vCPUs (AMD EPYC, Intel Xeon).", "r²SCAN relaxation of the crystal with its guest, in VASP (56 atoms): 787 s on 32 vCPUs (AMD EPYC).", "r²SCAN relaxation of the crystal with its guest, from a shake, in VASP (56 atoms): 1,069 s on 32 vCPUs (AMD EPYC)."]}